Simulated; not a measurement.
{"material": "Fm-3m Cs₂ZrCl₆(110) on Fd-3m La₂Hf₂O₇(110)", "family": "junctions of semiconductors and insulators", "design": {"substrate": "La2Hf2O7", "film": "Cs2ZrCl6", "fit": 1}, "method": "One abrupt interface between two stoichiometric slabs in vacuum, at 0 K, with the film strained to the substrate. Indices are on the axes of each space group's standard setting. Each crystal was relaxed beforehand in r²SCAN+rVV10 in VASP. The learned potential PET-MAD ranked its faces and endings, and with D3 chose the arrangement, and but for magnetic metals and some other magnets set the film's thinning and inner displacements and each slab's far face, which DFT holds as they are. r²SCAN+rVV10 in our DFT code (PAW, 480 eV, dipole correction) relaxed up to 6 Å on each side of the interface, and the same atoms of each slab alone, for up to three pairs of endings. The values are those of the pair with the highest work of separation less the cost of its two cuts, which is the potential's less what the bare slabs gain in DFT. Band edges are those of the unstrained bulk crystals in HSE06, plus any spin–orbit shift from r²SCAN in VASP, lined up by the atoms' potentials in each slab's middle, and followed to the interface along any field there.", "check_against_measurements": {"summary": "The valence offsets were compared with published measurements on 103 pairs, whatever face was measured, and the conduction offsets on 40, many of them derived from measured gaps. They were 0.91 and 0.93 eV off (root mean square). Half of the valence offsets were within 0.38 eV, but 19 missed by over 1 eV, and the worst by 3.9 eV. Sorted afterwards, those with a face that is said to be made neutral by a partly filled plane, or with a warning of a field, did no better than predicting no change, and those with a gap of over 6 eV were about 1.2 eV off. The work and the dipole are unchecked. About a fifth of the library was added after this comparison: most of its magnets, ordered alloys and semimetals, every crystal of over 24 atoms, and those with Pr, Nd or a noble gas.", "properties": {"valence offset": {"bar": "missed, with a mean error in a change of 0.92 eV, against a bar of 0.35 and 1.76 for predicting no change", "least_change_taken_as_resolved": "0.95 eV"}, "conduction offset": {"bar": "missed, with a mean error in a change of 0.70 eV, against a bar of 0.35 and 1.42 for predicting no change", "least_change_taken_as_resolved": "0.95 eV"}}}, "known_limit": "Our DFT code often warns that a k-mesh, which is shifted off Γ, lacks the crystal's symmetry. For 107 bulk crystals with that warning, the HSE06 gaps were within 0.1 eV of VASP's. Its effect on the slabs is untested.", "warnings": ["Nothing tests how far the two crystals would react in time, or whether this interface could be grown. Other faces, endings or oxygen contents can give very different values."], "caution": "Some of these results are doubtful; see the notes after them.", "substrate": {"formula": "La2Hf2O7", "space_group": "Fd-3m", "lattice_lengths_A": [10.736, 10.736, 10.736], "face": "(110)", "cells_in_the_ending": 1, "outer_planes_before_relaxing": "O₂, LaHf at 0.3 Å, O₂ at 0.7 Å, La₂Hf₂O₆ at 2.2 Å (the cut goes through a plane of O₄, and leaves it partly filled, with O₂)", "on_the_relaxed_bare_face": "each element's outermost atom lies at a depth of 0.0 Å for O, 0.2 Å for La and 0.3 Å for Hf", "hse06_gap_eV": 5.9, "r2scan_rvv10_gap_without_spin_orbit_coupling_eV": 4.76, "spin_orbit_coupling_included": true, "bare_ionisation_energy_eV": 6.66, "bare_electron_affinity_eV": 0.76}, "film": {"formula": "Cs2ZrCl6", "space_group": "Fm-3m", "lattice_lengths_A": [10.317, 10.317, 10.317], "face": "(110)", "cells_in_the_ending": 1, "outer_planes_before_relaxing": "Cl₂, Cs₂ZrCl₂ at 1.7 Å (the cut goes through a plane of Cl₄, and leaves it partly filled, with Cl₂)", "on_the_relaxed_bare_face": "each element's outermost atom lies at a depth of 0.0 Å for Cl, 1.6 Å for Zr and 1.8 Å for Cs", "note": "The lattice lengths are the unstrained crystal's, and the bare levels the strained film's.", "hse06_gap_eV": 4.92, "r2scan_rvv10_gap_without_spin_orbit_coupling_eV": 4.04, "spin_orbit_coupling_included": true, "bare_ionisation_energy_eV": 8.16, "bare_electron_affinity_eV": 3.23}, "fit": "1 cell of Cs₂ZrCl₆(110) on 1 of La₂Hf₂O₇(110), with [1-10] along [1-10], in 81.5 Å² and 155 atoms; the film is strained by +4.1% and +4.1% in the plane and −1.9% along its normal", "values": {"valence_offset_eV": -1.41, "conduction_offset_eV": -2.39, "work_of_separation_J_per_m2": 0.56, "shortest_distance_across_A": 3.0, "interface_dipole_eV": 0.08, "alignment": "staggered (type II), with the lower conduction edge in Cs₂ZrCl₆ and the higher valence edge in La₂Hf₂O₇"}, "standard_errors": {}, "definitions": {"valence_offset_eV": "The film's valence edge less the substrate's.", "conduction_offset_eV": "The film's conduction edge less the substrate's.", "work_of_separation_J_per_m2": "The energy to part the interface into two relaxed slabs, with the film still strained.", "shortest_distance_across_A": "The shortest distance between an atom of the substrate and one of the film.", "interface_dipole_eV": "How far joining raises the film's levels against the substrate's, from where a common vacuum level puts them."}, "search": ["the learned potential PET-MAD, with D3's dispersion, relaxed 32 placings, and has a work of separation of 0.62 J/m² for this one", "La₂Hf₂O₇ ends, before relaxing and in one cell of its face, in O₂, LaHf at 0.3 Å, O₂ at 0.7 Å, La₂Hf₂O₆ at 2.2 Å (the cut goes through a plane of O₄, and leaves it partly filled, with O₂)", "Cs₂ZrCl₆ ends, before relaxing and in one cell of its face, in Cl₂, Cs₂ZrCl₂ at 1.7 Å (the cut goes through a plane of Cl₄, and leaves it partly filled, with Cl₂)"], "other_endings": [], "bonding": "shortest distance across 3.00 Å (Cl–Hf, the film's atom first); contacts within 1.17 times their covalent radii and 0.7 Å of both atoms' shortest: Cl–Hf 2.5 per nm² at 3.00 Å, Cs–O 4.9 per nm² at 3.04–3.08 Å, Cl–La 1.2 per nm² at 3.10 Å, Cs–Hf 1.2 per nm² at 3.65 Å", "structure": {"cell_A": [[7.592, 0.0, 0.0], [0.0, 10.736, 0.0], [0.0, 0.0, 50.4]], "symbols": "O O La Hf O O La La Hf Hf O O O O O O O O O O La La Hf Hf O O O O La La Hf Hf O O O O O O O O O O La La Hf Hf O O O O La La Hf Hf O O O O O O O O O O La La Hf Hf O O O O La La Hf Hf O O O O O O O O O O La La Hf Hf O O O O La La Hf Hf O O O O O O O O La Hf O O Cl Cl Cs Cs Zr Cl Cl Cl Cl Cl Cl Cs Cs Zr Cl Cl Cl Cl Cl Cl Cs Cs Zr Cl Cl Cl Cl Cl Cl Cs Cs Zr Cl Cl Cl Cl Cl Cl Cs Cs Zr Cl Cl Cl Cl", "substrate_atoms": 110, "positions_from_the_learned_potential_A": [[5.9, 8.11, 6.71], [1.69, 8.11, 6.71], [3.79, 9.57, 6.92], [7.59, 9.23, 7.05], [1.48, 0.01, 7.27], [6.12, 0.01, 7.27], [1.92, 6.7, 8.68], [5.67, 6.7, 8.68], [1.8, 1.2, 8.87], [5.79, 1.2, 8.87], [3.79, 8.3, 8.73], [0.0, 5.51, 8.81], [0.0, 2.12, 8.8], [3.8, 0.72, 8.54], [0.0, 8.55, 8.86], [3.8, 5.18, 8.79], [1.58, 10.7, 10.37], [2.26, 2.7, 10.23], [5.34, 2.7, 10.23], [6.01, 10.7, 10.37], [7.59, 4.04, 10.53], [3.8, 9.26, 10.77], [7.59, 9.32, 10.76], [3.79, 4.1, 10.56], [6.01, 8.07, 11.04], [5.35, 5.36, 11.06], [2.24, 5.36, 11.06], [1.58, 8.07, 11.05], [5.69, 1.34, 12.58], [1.9, 1.34, 12.58], [5.69, 6.71, 12.58], [1.9, 6.71, 12.58], [7.59, 2.68, 12.58], [3.8, 10.74, 12.58], [3.8, 7.57, 12.58], [0.0, 5.85, 12.58], [3.8, 3.16, 12.58], [0.0, 10.26, 12.58], [5.35, 5.37, 14.14], [6.03, 8.05, 14.14], [1.56, 8.05, 14.14], [2.24, 5.37, 14.14], [3.8, 9.39, 14.48], [0.0, 4.03, 14.48], [3.8, 4.03, 14.48], [0.0, 9.39, 14.48], [2.24, 2.68, 14.82], [1.56, 10.74, 14.82], [6.03, 10.74, 14.82], [5.35, 2.68, 14.82], [1.9, 6.71, 16.37], [5.69, 6.71, 16.37], [1.9, 1.34, 16.37], [5.69, 1.34, 16.37], [3.8, 8.05, 16.37], [0.0, 5.37, 16.37], [0.0, 2.2, 16.37], [3.8, 0.48, 16.37], [0.0, 8.53, 16.37], [3.8, 4.89, 16.37], [1.56, 0.0, 17.93], [2.24, 2.68, 17.93], [5.35, 2.68, 17.93], [6.03, 0.0, 17.93], [0.0, 4.03, 18.27], [3.8, 9.39, 18.27], [0.0, 9.39, 18.27], [3.8, 4.03, 18.27], [6.03, 8.05, 18.61], [5.35, 5.37, 18.61], [2.24, 5.37, 18.61], [1.56, 8.05, 18.61], [5.66, 1.43, 20.18], [1.93, 1.43, 20.18], [5.71, 6.67, 20.17], [1.89, 6.66, 20.17], [7.59, 2.72, 20.21], [3.8, 0.02, 20.16], [3.8, 7.57, 20.17], [0.0, 5.89, 20.1], [3.8, 3.17, 20.19], [0.0, 10.3, 20.15], [5.39, 5.31, 21.68], [6.02, 8.06, 21.69], [1.57, 8.06, 21.69], [2.2, 5.31, 21.68], [3.8, 9.29, 22.0], [7.58, 3.97, 22.3], [3.8, 4.09, 22.2], [7.59, 9.35, 21.94], [2.28, 2.67, 22.52], [1.59, 10.7, 22.39], [6.0, 10.7, 22.39], [5.31, 2.68, 22.52], [1.94, 6.68, 24.0], [5.67, 6.69, 24.02], [1.84, 1.2, 23.92], [5.75, 1.19, 23.93], [3.79, 8.26, 24.03], [0.0, 5.47, 23.98], [0.0, 2.04, 23.88], [3.8, 0.56, 24.17], [7.59, 8.51, 23.82], [3.8, 5.22, 23.89], [1.48, 10.71, 25.51], [6.14, 10.7, 25.51], [3.73, 9.5, 25.92], [7.58, 9.18, 25.62], [6.01, 7.98, 26.02], [1.64, 8.03, 26.01], [2.02, 3.66, 43.69], [5.65, 3.64, 43.69], [0.05, 1.22, 41.9], [0.04, 6.08, 41.88], [3.84, 3.65, 42.05], [3.84, 6.13, 41.99], [3.83, 1.17, 41.99], [5.56, 3.64, 40.23], [2.11, 3.65, 40.23], [5.91, 9.03, 40.2], [1.77, 9.01, 40.2], [3.85, 6.36, 38.44], [3.84, 0.95, 38.44], [0.05, 9.02, 38.42], [0.05, 0.77, 38.4], [0.04, 6.54, 38.4], [1.81, 9.02, 36.69], [5.87, 9.02, 36.69], [2.07, 3.66, 36.58], [5.61, 3.65, 36.58], [0.05, 1.0, 34.85], [0.04, 6.3, 34.85], [3.84, 3.65, 34.85], [3.84, 6.14, 34.85], [3.84, 1.17, 34.85], [5.61, 3.65, 33.11], [2.07, 3.66, 33.11], [5.87, 9.02, 33.0], [1.81, 9.02, 33.01], [3.85, 6.41, 31.32], [3.83, 0.9, 31.44], [0.05, 9.03, 31.28], [0.05, 0.78, 31.32], [0.04, 6.55, 31.26], [1.79, 9.05, 29.48], [5.91, 9.06, 29.47], [2.09, 3.7, 29.45], [5.54, 3.7, 29.44], [0.01, 1.32, 27.94], [0.02, 6.07, 27.81], [3.81, 3.58, 27.69], [3.81, 6.0, 27.44], [3.82, 1.08, 28.0], [5.56, 3.34, 25.94], [2.05, 3.34, 25.94]], "relaxed_positions_A": [[5.9, 8.11, 6.71], [1.69, 8.11, 6.71], [3.79, 9.57, 6.92], [7.59, 9.23, 7.05], [1.48, 0.01, 7.27], [6.12, 0.01, 7.27], [1.92, 6.7, 8.68], [5.67, 6.7, 8.68], [1.8, 1.2, 8.87], [5.79, 1.2, 8.87], [3.79, 8.3, 8.73], [0.0, 5.51, 8.81], [0.0, 2.12, 8.8], [3.8, 0.72, 8.54], [0.0, 8.55, 8.86], [3.8, 5.18, 8.79], [1.58, 10.7, 10.37], [2.26, 2.7, 10.23], [5.34, 2.7, 10.23], [6.01, 10.7, 10.37], [7.59, 4.04, 10.53], [3.8, 9.26, 10.77], [7.59, 9.32, 10.76], [3.79, 4.1, 10.56], [6.01, 8.07, 11.04], [5.35, 5.36, 11.06], [2.24, 5.36, 11.06], [1.58, 8.07, 11.05], [5.69, 1.34, 12.58], [1.9, 1.34, 12.58], [5.69, 6.71, 12.58], [1.9, 6.71, 12.58], [7.59, 2.68, 12.58], [3.8, 10.74, 12.58], [3.8, 7.57, 12.58], [0.0, 5.85, 12.58], [3.8, 3.16, 12.58], [0.0, 10.26, 12.58], [5.35, 5.37, 14.14], [6.03, 8.05, 14.14], [1.56, 8.05, 14.14], [2.24, 5.37, 14.14], [3.8, 9.39, 14.48], [0.0, 4.03, 14.48], [3.8, 4.03, 14.48], [0.0, 9.39, 14.48], [2.24, 2.68, 14.82], [1.56, 10.74, 14.82], [6.03, 10.74, 14.82], [5.35, 2.68, 14.82], [1.9, 6.71, 16.37], [5.69, 6.71, 16.37], [1.9, 1.34, 16.37], [5.69, 1.34, 16.37], [3.8, 8.05, 16.37], [0.0, 5.37, 16.37], [0.0, 2.2, 16.37], [3.8, 0.48, 16.37], [0.0, 8.53, 16.37], [3.8, 4.89, 16.37], [1.56, 0.0, 17.93], [2.24, 2.68, 17.93], [5.35, 2.68, 17.93], [6.03, 0.0, 17.93], [0.0, 4.03, 18.27], [3.8, 9.39, 18.27], [0.0, 9.39, 18.27], [3.8, 4.03, 18.27], [6.03, 8.05, 18.61], [5.35, 5.37, 18.61], [2.24, 5.37, 18.61], [1.56, 8.05, 18.61], [5.67, 1.42, 20.17], [1.92, 1.42, 20.17], [5.7, 6.67, 20.16], [1.89, 6.67, 20.16], [7.59, 2.73, 20.23], [3.8, 0.03, 20.17], [3.8, 7.57, 20.18], [0.0, 5.9, 20.11], [3.8, 3.18, 20.2], [0.0, 10.31, 20.16], [5.4, 5.32, 21.7], [6.03, 8.05, 21.7], [1.57, 8.05, 21.7], [2.2, 5.32, 21.7], [3.8, 9.3, 22.0], [7.59, 3.98, 22.31], [3.8, 4.1, 22.21], [7.59, 9.35, 21.94], [2.28, 2.68, 22.55], [1.59, 10.69, 22.4], [6.0, 10.69, 22.4], [5.31, 2.68, 22.55], [1.93, 6.7, 23.97], [5.67, 6.7, 23.98], [1.84, 1.19, 23.92], [5.75, 1.19, 23.92], [3.8, 8.25, 24.03], [0.0, 5.47, 24.03], [0.0, 2.04, 23.91], [3.8, 0.56, 24.17], [7.59, 8.53, 23.84], [3.8, 5.22, 23.91], [1.48, 10.72, 25.53], [6.13, 10.71, 25.53], [3.77, 9.52, 25.9], [7.59, 9.18, 25.64], [6.0, 8.01, 26.05], [1.62, 8.03, 26.05], [2.01, 3.67, 43.68], [5.65, 3.65, 43.68], [0.05, 1.23, 41.89], [0.04, 6.09, 41.87], [3.83, 3.66, 42.04], [3.84, 6.14, 41.97], [3.82, 1.18, 41.97], [5.56, 3.65, 40.22], [2.11, 3.66, 40.22], [5.9, 9.03, 40.19], [1.77, 9.02, 40.19], [3.85, 6.37, 38.43], [3.84, 0.95, 38.42], [0.04, 9.03, 38.41], [0.05, 0.77, 38.39], [0.03, 6.54, 38.38], [1.81, 9.02, 36.68], [5.87, 9.03, 36.68], [2.07, 3.66, 36.57], [5.6, 3.66, 36.57], [0.04, 1.01, 34.84], [0.04, 6.31, 34.83], [3.84, 3.66, 34.84], [3.84, 6.14, 34.83], [3.83, 1.17, 34.83], [5.6, 3.66, 33.1], [2.07, 3.66, 33.1], [5.87, 9.03, 32.99], [1.81, 9.03, 32.99], [3.83, 6.41, 31.22], [3.83, 0.91, 31.37], [0.04, 9.04, 31.25], [0.04, 0.78, 31.33], [0.04, 6.56, 31.27], [1.79, 9.06, 29.49], [5.89, 9.07, 29.48], [2.08, 3.68, 29.47], [5.54, 3.68, 29.46], [0.01, 1.33, 27.87], [0.02, 6.04, 27.71], [3.8, 3.61, 27.68], [3.81, 6.03, 27.55], [3.81, 1.09, 27.96], [5.56, 3.37, 25.96], [2.05, 3.37, 25.97]], "largest_force_eV_per_A": 0.012}, "notes_on_the_results": {"warnings": ["La₂Hf₂O₇'s bare levels, and so the dipole, are those of its partly filled plane, and may be far from a real surface's. So may the line-up, where the crystals hardly bond.", "Cs₂ZrCl₆'s bare levels, and so the dipole, are those of its partly filled plane, and may be far from a real surface's. So may the line-up, where the crystals hardly bond."]}, "run_times": ["structure search with the learned potential PET-MAD and D3 (155 atoms): 369 s on 16 vCPUs (AMD EPYC).", "r²SCAN+rVV10 potentials and edges of a bulk crystal in our DFT code, 2 runs (9 to 22 atoms): 8 to 9 s each on 16 vCPUs (AMD EPYC).", "HSE06 band edges of a bulk crystal in our DFT code (22 atoms): 20 s on 60 vCPUs (AMD EPYC).", "HSE06 band edges of a bulk crystal in our DFT code (9 atoms): 10 s on 16 vCPUs (AMD EPYC).", "r²SCAN+rVV10 relaxation of a slab in our DFT code, 3 runs (45 to 155 atoms): 27 to 705 s each on 16 vCPUs (AMD EPYC).", "r²SCAN+rVV10 single point of a slab in our DFT code, 3 runs (45 to 155 atoms): 16 to 299 s each on 16 vCPUs (AMD EPYC, Intel Xeon)."]}